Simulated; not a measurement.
{"series": "Selective deposition: Ru(tmm)(CO)₃ [tricarbonyl(trimethylenemethane)ruthenium] on a layer of EtOH [ethanol] on each surface", "what_changes": "the surface", "about": "These values are gathered from the members' own records, and the series may have further members that aren't given here. A pair of members is compared in the methods that have both. The methods disagree on it if two put it in opposite orders, each by more than any stated margin, and it's otherwise too close to tell if one is within that margin. Signs are counted likewise. A percentage is null where the mean size is within the margin. Agreement between methods doesn't show that they're right.", "quantities": [{"quantity": "the whole precursor's adsorption energy on the full layer, in eV", "methods_and_checks": ["Plane-wave PAW DFT on slabs in the DFT code. Learned potentials proposed the structures, r²SCAN+rVV10 converged them, and any other method is a single point on those. Energies have no zero-point terms. Each member has the fastest of its searched reactions, by transition-state theory at 250 °C and 10 Pa, so the sort can change along the series. A product can fall back until its by-product leaves, or until a further step uses it up, which is assumed to take a second. An H atom that splits off an arriving molecule on a metal is assumed not to return. The layer is one packing in a small periodic cell, on an ideal slab, and a missing molecule repeats in every cell. A real layer has a range of gaps, and boundaries and dirt, and can spread aside to make room. A co-reactant can also change it, as by hydrolysing a silane's remaining ligands. So these numbers don't say whether a real film grows. No barrier in a layer has been checked against a measurement. Forty cases on layers were searched again, from another seed and with twice the effort. In r²SCAN+rVV10, 76 bound states moved by 0.06 eV on average (5% of the binding), and three were lower by 0.2 to 0.9 eV. 126 reactions' tops moved by 0.15 eV (13% of their mean distance from the gas's level): 12 were lower by 0.2 to 1.3 eV, and 14 higher by 0.2 to 1.0. So the fastest rate at 250 °C moved over a hundredfold on 17 of 75 faces. Both searches share their potentials and their rules for sites, and can miss the same path. These are calculated steps on ideal slabs, and no forecast of whether or where a film grows, even where the methods agree. A rule that we built on such steps called 22 of 50 published cases of selective deposition rightly (44%), where always saying “no selectivity” gets 25."], "members": [{"member": "a disordered RuO₂ layer on Ru(0001), with 3.8 OH per nm² (a model of ruthenium's native oxide)", "r²SCAN+rVV10": -0.77, "rev-vdW-DF2": -0.64, "optB88-vdW": -0.92}, {"member": "amorphous Al₂O₃ with 7.2 OH per nm²", "r²SCAN+rVV10": -0.57, "rev-vdW-DF2": -0.47, "optB88-vdW": -0.75, "HSE06-D3(BJ)": -0.55, "ωB97M-V": -0.66}, {"member": "amorphous HfO₂ with 6.7 OH per nm²", "r²SCAN+rVV10": -0.58, "rev-vdW-DF2": -0.51, "optB88-vdW": -0.78, "HSE06-D3(BJ)": -0.63, "ωB97M-V": -0.65}, {"member": "amorphous MoO₃ with 4.1 OH per nm² (a model of molybdenum's native oxide)", "r²SCAN+rVV10": -0.71, "rev-vdW-DF2": -0.57, "optB88-vdW": -0.95, "HSE06-D3(BJ)": -0.76}, {"member": "amorphous Ta₂O₅ with 4.7 OH per nm²", "r²SCAN+rVV10": -0.52, "rev-vdW-DF2": -0.41, "optB88-vdW": -0.67, "HSE06-D3(BJ)": -0.55, "ωB97M-V": -0.58}, {"member": "amorphous TiO₂ with 4.1 OH per nm²", "r²SCAN+rVV10": -0.7, "rev-vdW-DF2": -0.6, "optB88-vdW": -0.85, "HSE06-D3(BJ)": -0.77, "ωB97M-V": -0.75}, {"member": "bare Co(0001)", "r²SCAN+rVV10": -0.39, "rev-vdW-DF2": -0.3, "optB88-vdW": -0.48}, {"member": "bare Cu(111)", "r²SCAN+rVV10": -0.39, "rev-vdW-DF2": -0.3, "optB88-vdW": -0.49}, {"member": "bare Pt(111)", "r²SCAN+rVV10": -0.52, "rev-vdW-DF2": -0.38, "optB88-vdW": -0.58}, {"member": "bare Ru(0001)", "note": "It binds more strongly beyond a barrier to its entry.", "r²SCAN+rVV10": -0.47, "rev-vdW-DF2": -0.37, "optB88-vdW": -0.57}, {"member": "bare TiN(100)", "r²SCAN+rVV10": -0.41, "rev-vdW-DF2": -0.35, "optB88-vdW": -0.53}, {"member": "wurtzite CoO(0001) with 5.7 bridging OH per nm² (a model of cobalt's native oxide)", "note": "On the cobalt oxide, rev-vdW-DF2 and optB88-vdW nearly close the slab's gap (to 0.1 and 0.2 eV, against 0.9 in r²SCAN+rVV10 and 2.6 in HSE06-D3(BJ)), so their values there deserve less trust. For two layers' loss by heat they put the products 0.4 to 1.1 eV (18 to 36%) below r²SCAN+rVV10's, where HSE06-D3(BJ) put them 0.3 eV above.", "r²SCAN+rVV10": -0.38, "optB88-vdW": -0.5, "HSE06-D3(BJ)": -0.37}]}, {"quantity": "the energy of the fastest reaction's top on the full layer, from the reactants, in eV", "methods_and_checks": ["Plane-wave PAW DFT on slabs in the DFT code. Learned potentials proposed the structures, r²SCAN+rVV10 converged them, and any other method is a single point on those. Energies have no zero-point terms. Each member has the fastest of its searched reactions, by transition-state theory at 250 °C and 10 Pa, so the sort can change along the series. A product can fall back until its by-product leaves, or until a further step uses it up, which is assumed to take a second. An H atom that splits off an arriving molecule on a metal is assumed not to return. The layer is one packing in a small periodic cell, on an ideal slab, and a missing molecule repeats in every cell. A real layer has a range of gaps, and boundaries and dirt, and can spread aside to make room. A co-reactant can also change it, as by hydrolysing a silane's remaining ligands. So these numbers don't say whether a real film grows. No barrier in a layer has been checked against a measurement. Forty cases on layers were searched again, from another seed and with twice the effort. In r²SCAN+rVV10, 76 bound states moved by 0.06 eV on average (5% of the binding), and three were lower by 0.2 to 0.9 eV. 126 reactions' tops moved by 0.15 eV (13% of their mean distance from the gas's level): 12 were lower by 0.2 to 1.3 eV, and 14 higher by 0.2 to 1.0. So the fastest rate at 250 °C moved over a hundredfold on 17 of 75 faces. Both searches share their potentials and their rules for sites, and can miss the same path. These are calculated steps on ideal slabs, and no forecast of whether or where a film grows, even where the methods agree. A rule that we built on such steps called 22 of 50 published cases of selective deposition rightly (44%), where always saying “no selectivity” gets 25."], "members": [{"member": "a disordered RuO₂ layer on Ru(0001), with 3.8 OH per nm² (a model of ruthenium's native oxide)", "note": "Ru(tmm)(CO)₃ → Ru(tmm)(CO)₂* + CO. Its top is a constrained structure, and no saddle. Somewhere on its path other bonds changed too, or an inhibitor was pushed up. Its products apart lie higher still.", "r²SCAN+rVV10": 0.48, "rev-vdW-DF2": 0.88, "optB88-vdW": 0.49}, {"member": "amorphous Al₂O₃ with 7.2 OH per nm²", "note": "[C₂H₅O]* + Ru(tmm)(CO)₃ → [C₂H₅O]Ru(tmm)(CO)₂* + CO, where the inhibitor's group is in square brackets.", "r²SCAN+rVV10": 1.58, "rev-vdW-DF2": 1.72, "optB88-vdW": 1.32, "HSE06-D3(BJ)": 1.62, "ωB97M-V": 1.3}, {"member": "amorphous MoO₃ with 4.1 OH per nm² (a model of molybdenum's native oxide)", "note": "O–H* + Ru(tmm)(CO)₃ → O–Ru(CO)₃(tmm·H)*. Its top is a constrained structure, and no saddle. Somewhere on its path other bonds changed too, or an inhibitor was pushed up.", "r²SCAN+rVV10": 0.06, "rev-vdW-DF2": 0.22, "optB88-vdW": -0.14, "HSE06-D3(BJ)": 0.17}, {"member": "amorphous Ta₂O₅ with 4.7 OH per nm²", "note": "[C₂H₅O]* + Ru(tmm)(CO)₃ → [C₂H₅O]Ru(tmm)(CO)₂* + CO, where the inhibitor's group is in square brackets. Its top is a constrained structure, and no saddle.", "r²SCAN+rVV10": 1.58, "rev-vdW-DF2": 1.79, "optB88-vdW": 1.44, "HSE06-D3(BJ)": 1.71, "ωB97M-V": 1.51}, {"member": "amorphous TiO₂ with 4.1 OH per nm²", "note": "[C₂H₅O]* + Ru(tmm)(CO)₃ → [C₂H₅O]Ru(tmm)(CO)₂* + CO, where the inhibitor's group is in square brackets.", "r²SCAN+rVV10": 1.03, "rev-vdW-DF2": 1.14, "optB88-vdW": 0.77, "HSE06-D3(BJ)": 0.96, "ωB97M-V": 0.83}, {"member": "bare Co(0001)", "note": "Ru(tmm)(CO)₃ → C₇H₅O₃Ru* + H*, by C–H scission. Somewhere on its path inhibitors have moved across the face, with no barrier calculated for that.", "r²SCAN+rVV10": 1.08, "rev-vdW-DF2": 1.35, "optB88-vdW": 1.29}, {"member": "bare Cu(111)", "note": "Ru(tmm)(CO)₃ → Ru(tmm)(CO)₂* + CO*. Somewhere on its path inhibitors have moved across the face, with no barrier calculated for that.", "r²SCAN+rVV10": 0.68, "rev-vdW-DF2": 1.26, "optB88-vdW": 1.09}, {"member": "bare Pt(111)", "note": "[C₂H₅O]* + Ru(tmm)(CO)₃ → [C₂H₅O]Ru(tmm)(CO)₂* + CO, where the inhibitor's group is in square brackets.", "r²SCAN+rVV10": 1.17, "rev-vdW-DF2": 1.29, "optB88-vdW": 1.0}, {"member": "bare Ru(0001)", "note": "Ru(tmm)(CO)₃ → C₇H₅O₃Ru* + H*, by C–H scission. Somewhere on its path inhibitors have moved across the face, with no barrier calculated for that.", "r²SCAN+rVV10": 0.71, "rev-vdW-DF2": 0.96, "optB88-vdW": 0.83}, {"member": "bare TiN(100)", "note": "Ru(tmm)(CO)₃ → Ru(tmm)(CO)₂* + CO*.", "r²SCAN+rVV10": 1.98, "rev-vdW-DF2": 2.16, "optB88-vdW": 1.84}, {"member": "wurtzite CoO(0001) with 5.7 bridging OH per nm² (a model of cobalt's native oxide)", "note": "Ru(tmm)(CO)₃ → C₇H₅O₃Ru* + H*, by C–H scission. Somewhere on its path inhibitors have moved across the face, with no barrier calculated for that. Somewhere on its path other bonds changed too, or an inhibitor was pushed up. On the cobalt oxide, rev-vdW-DF2 and optB88-vdW nearly close the slab's gap (to 0.1 and 0.2 eV, against 0.9 in r²SCAN+rVV10 and 2.6 in HSE06-D3(BJ)), so their values there deserve less trust. For two layers' loss by heat they put the products 0.4 to 1.1 eV (18 to 36%) below r²SCAN+rVV10's, where HSE06-D3(BJ) put them 0.3 eV above.", "r²SCAN+rVV10": 2.44, "rev-vdW-DF2": 2.58, "optB88-vdW": 2.34, "HSE06-D3(BJ)": 2.48}]}, {"quantity": "the whole precursor's adsorption energy on the layer with one molecule missing, in eV", "methods_and_checks": ["Plane-wave PAW DFT on slabs in the DFT code. Learned potentials proposed the structures, r²SCAN+rVV10 converged them, and any other method is a single point on those. Energies have no zero-point terms. Each member has the fastest of its searched reactions, by transition-state theory at 250 °C and 10 Pa, so the sort can change along the series. A product can fall back until its by-product leaves, or until a further step uses it up, which is assumed to take a second. An H atom that splits off an arriving molecule on a metal is assumed not to return. The layer is one packing in a small periodic cell, on an ideal slab, and a missing molecule repeats in every cell. A real layer has a range of gaps, and boundaries and dirt, and can spread aside to make room. A co-reactant can also change it, as by hydrolysing a silane's remaining ligands. So these numbers don't say whether a real film grows. No barrier in a layer has been checked against a measurement. Forty cases on layers were searched again, from another seed and with twice the effort. In r²SCAN+rVV10, 76 bound states moved by 0.06 eV on average (5% of the binding), and three were lower by 0.2 to 0.9 eV. 126 reactions' tops moved by 0.15 eV (13% of their mean distance from the gas's level): 12 were lower by 0.2 to 1.3 eV, and 14 higher by 0.2 to 1.0. So the fastest rate at 250 °C moved over a hundredfold on 17 of 75 faces. Both searches share their potentials and their rules for sites, and can miss the same path. These are calculated steps on ideal slabs, and no forecast of whether or where a film grows, even where the methods agree. A rule that we built on such steps called 22 of 50 published cases of selective deposition rightly (44%), where always saying “no selectivity” gets 25."], "members": [{"member": "a disordered RuO₂ layer on Ru(0001), with 3.8 OH per nm² (a model of ruthenium's native oxide)", "r²SCAN+rVV10": -1.21, "rev-vdW-DF2": -0.64, "optB88-vdW": -1.0}, {"member": "amorphous Al₂O₃ with 7.2 OH per nm²", "r²SCAN+rVV10": -0.75, "rev-vdW-DF2": -0.66, "optB88-vdW": -0.94, "HSE06-D3(BJ)": -0.75, "ωB97M-V": -0.79}, {"member": "amorphous HfO₂ with 6.7 OH per nm²", "r²SCAN+rVV10": -0.67, "rev-vdW-DF2": -0.5, "optB88-vdW": -0.81, "HSE06-D3(BJ)": -0.69, "ωB97M-V": -0.75}, {"member": "amorphous MoO₃ with 4.1 OH per nm² (a model of molybdenum's native oxide)", "r²SCAN+rVV10": -0.66, "rev-vdW-DF2": -0.56, "optB88-vdW": -0.91, "HSE06-D3(BJ)": -0.79}, {"member": "amorphous Ta₂O₅ with 4.7 OH per nm²", "r²SCAN+rVV10": -0.65, "rev-vdW-DF2": -0.54, "optB88-vdW": -0.8, "HSE06-D3(BJ)": -0.71, "ωB97M-V": -0.72}, {"member": "amorphous TiO₂ with 4.1 OH per nm²", "r²SCAN+rVV10": -0.63, "rev-vdW-DF2": -0.52, "optB88-vdW": -0.81, "HSE06-D3(BJ)": -0.75, "ωB97M-V": -0.71}, {"member": "bare Co(0001)", "r²SCAN+rVV10": -0.52, "rev-vdW-DF2": -0.41, "optB88-vdW": -0.64}, {"member": "bare Cu(111)", "r²SCAN+rVV10": -0.61, "rev-vdW-DF2": -0.46, "optB88-vdW": -0.76}, {"member": "bare Pt(111)", "r²SCAN+rVV10": -0.78, "rev-vdW-DF2": -0.56, "optB88-vdW": -0.79}, {"member": "bare Ru(0001)", "note": "It binds more strongly beyond a barrier to its entry.", "r²SCAN+rVV10": -0.42, "optB88-vdW": -0.53}, {"member": "bare TiN(100)", "r²SCAN+rVV10": -0.6, "rev-vdW-DF2": -0.5, "optB88-vdW": -0.75}, {"member": "wurtzite CoO(0001) with 5.7 bridging OH per nm² (a model of cobalt's native oxide)", "note": "On the cobalt oxide, rev-vdW-DF2 and optB88-vdW nearly close the slab's gap (to 0.1 and 0.2 eV, against 0.9 in r²SCAN+rVV10 and 2.6 in HSE06-D3(BJ)), so their values there deserve less trust. For two layers' loss by heat they put the products 0.4 to 1.1 eV (18 to 36%) below r²SCAN+rVV10's, where HSE06-D3(BJ) put them 0.3 eV above.", "r²SCAN+rVV10": -0.42, "rev-vdW-DF2": -0.29, "optB88-vdW": -0.49, "HSE06-D3(BJ)": -0.41}]}, {"quantity": "the energy of the fastest reaction's top on the layer with one molecule missing, from the reactants, in eV", "methods_and_checks": ["Plane-wave PAW DFT on slabs in the DFT code. Learned potentials proposed the structures, r²SCAN+rVV10 converged them, and any other method is a single point on those. Energies have no zero-point terms. Each member has the fastest of its searched reactions, by transition-state theory at 250 °C and 10 Pa, so the sort can change along the series. A product can fall back until its by-product leaves, or until a further step uses it up, which is assumed to take a second. An H atom that splits off an arriving molecule on a metal is assumed not to return. The layer is one packing in a small periodic cell, on an ideal slab, and a missing molecule repeats in every cell. A real layer has a range of gaps, and boundaries and dirt, and can spread aside to make room. A co-reactant can also change it, as by hydrolysing a silane's remaining ligands. So these numbers don't say whether a real film grows. No barrier in a layer has been checked against a measurement. Forty cases on layers were searched again, from another seed and with twice the effort. In r²SCAN+rVV10, 76 bound states moved by 0.06 eV on average (5% of the binding), and three were lower by 0.2 to 0.9 eV. 126 reactions' tops moved by 0.15 eV (13% of their mean distance from the gas's level): 12 were lower by 0.2 to 1.3 eV, and 14 higher by 0.2 to 1.0. So the fastest rate at 250 °C moved over a hundredfold on 17 of 75 faces. Both searches share their potentials and their rules for sites, and can miss the same path. These are calculated steps on ideal slabs, and no forecast of whether or where a film grows, even where the methods agree. A rule that we built on such steps called 22 of 50 published cases of selective deposition rightly (44%), where always saying “no selectivity” gets 25."], "members": [{"member": "a disordered RuO₂ layer on Ru(0001), with 3.8 OH per nm² (a model of ruthenium's native oxide)", "note": "Ru(tmm)(CO)₃ → Ru(tmm)(CO)₂* + CO. Its top is a constrained structure, and no saddle. Its products apart lie higher still.", "r²SCAN+rVV10": -0.24, "rev-vdW-DF2": 0.29, "optB88-vdW": -0.12}, {"member": "amorphous Al₂O₃ with 7.2 OH per nm²", "note": "[C₂H₅O]* + Ru(tmm)(CO)₃ → [C₂H₅O]Ru(tmm)(CO)₂* + CO, where the inhibitor's group is in square brackets. Its top is a constrained structure, and no saddle. The path was still rising at its top, so the true one may be higher, unless that rise was only the springs' strain.", "r²SCAN+rVV10": 1.6, "rev-vdW-DF2": 1.71, "optB88-vdW": 1.29, "HSE06-D3(BJ)": 1.69, "ωB97M-V": 1.45}, {"member": "amorphous HfO₂ with 6.7 OH per nm²", "note": "Ru(tmm)(CO)₃ → Ru(tmm)(CO)₂* + CO.", "r²SCAN+rVV10": 1.67, "rev-vdW-DF2": 1.94, "optB88-vdW": 1.48, "HSE06-D3(BJ)": 1.8, "ωB97M-V": 1.5}, {"member": "amorphous MoO₃ with 4.1 OH per nm² (a model of molybdenum's native oxide)", "note": "O–H* + Ru(tmm)(CO)₃ → O–Ru(CO)₃(tmm·H)*. Its top is a constrained structure, and no saddle. Somewhere on its path other bonds changed too, or an inhibitor was pushed up.", "r²SCAN+rVV10": 0.01, "rev-vdW-DF2": 0.13, "optB88-vdW": -0.19, "HSE06-D3(BJ)": 0.29}, {"member": "amorphous Ta₂O₅ with 4.7 OH per nm²", "note": "O–H* + Ru(tmm)(CO)₃ → O–Ru(CO)₃(tmm·H)*.", "r²SCAN+rVV10": 0.59, "rev-vdW-DF2": 0.78, "optB88-vdW": 0.48, "HSE06-D3(BJ)": 0.71, "ωB97M-V": 0.57}, {"member": "amorphous TiO₂ with 4.1 OH per nm²", "note": "O–H* + Ru(tmm)(CO)₃ → O–Ru(CO)₃(tmm·H)*.", "r²SCAN+rVV10": 0.84, "rev-vdW-DF2": 0.96, "optB88-vdW": 0.61, "HSE06-D3(BJ)": 0.9, "ωB97M-V": 1.08}, {"member": "bare Co(0001)", "note": "Ru(tmm)(CO)₃ → C₇H₅O₃Ru* + H*, by C–H scission. Its top is a constrained structure, and no saddle. Somewhere on its path inhibitors have moved across the face, with no barrier calculated for that.", "r²SCAN+rVV10": 0.55, "rev-vdW-DF2": 0.64, "optB88-vdW": 0.42}, {"member": "bare Cu(111)", "note": "Ru(tmm)(CO)₃ → Ru(tmm)(CO)₂* + CO*. Its top is a constrained structure, and no saddle. Somewhere on its path inhibitors have moved across the face, with no barrier calculated for that.", "rev-vdW-DF2": 0.88, "optB88-vdW": 0.73}, {"member": "bare Pt(111)", "note": "Ru(tmm)(CO)₃ → C₇H₅O₃Ru* + H*, by C–H scission.", "r²SCAN+rVV10": 0.37, "rev-vdW-DF2": 0.73, "optB88-vdW": 0.62}, {"member": "bare Ru(0001)", "note": "[C₂H₅O]* + Ru(tmm)(CO)₃ → [C₂H₅O]Ru(tmm)(CO)₂* + CO, where the inhibitor's group is in square brackets. Its top is a constrained structure, and no saddle.", "r²SCAN+rVV10": -0.11, "rev-vdW-DF2": 0.2, "optB88-vdW": -0.08}, {"member": "bare TiN(100)", "note": "Ru(tmm)(CO)₃ → Ru(tmm)(CO)₂* + CO*.", "r²SCAN+rVV10": 0.97, "rev-vdW-DF2": 1.48, "optB88-vdW": 1.05}, {"member": "wurtzite CoO(0001) with 5.7 bridging OH per nm² (a model of cobalt's native oxide)", "note": "Ru(tmm)(CO)₃ → C₇H₅O₃Ru* + H*, by C–H scission, and then H₂O leaves to the gas. Its top is a constrained structure, and no saddle. Somewhere on its path inhibitors have moved across the face, with no barrier calculated for that. Somewhere on its path other bonds changed too, or an inhibitor was pushed up. On the cobalt oxide, rev-vdW-DF2 and optB88-vdW nearly close the slab's gap (to 0.1 and 0.2 eV, against 0.9 in r²SCAN+rVV10 and 2.6 in HSE06-D3(BJ)), so their values there deserve less trust. For two layers' loss by heat they put the products 0.4 to 1.1 eV (18 to 36%) below r²SCAN+rVV10's, where HSE06-D3(BJ) put them 0.3 eV above.", "r²SCAN+rVV10": 1.68, "rev-vdW-DF2": 1.8, "optB88-vdW": 1.61, "HSE06-D3(BJ)": 2.0}]}]}